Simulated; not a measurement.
{"series": "Adsorption of NHx on bare C54-TiSi₂(001)", "what_changes": "the number of H", "about": "These values are gathered from the members' own records, and the series may have further members that aren't given here. A pair of members is compared in the methods that have both. The methods disagree on it if two put it in opposite orders, each by more than any stated margin, and it's otherwise too close to tell if one is within that margin. Signs are counted likewise. A percentage is null where the mean size is within the margin. Agreement between methods doesn't show that they're right.", "quantities": [{"quantity": "adsorption energy, in eV", "methods_and_checks": ["Plane-wave PAW DFT, with one adsorbate in a periodic slab's cell. A learned potential proposed the poses, r²SCAN+rVV10 relaxed the best, and the other functionals took its lowest structure, which they relaxed again on metals and left as it was elsewhere, so another form may be lower in them. Each value is for the lowest structure found in which the adsorbate stays whole, counted from the clean slab and the free adsorbate, and is negative for binding. A member that reacted in every start, or in effect in its lowest structure, is missing. Reactions weren't searched for and no barrier was calculated, so a member with no remark on a lower product may be only metastable too. Members can also differ in their cell, as each one's coverage shows, and unlike surfaces in their slab's thickness and in how fully they're ended."], "members": [{"member": "N", "note": "0.6 per nm²; N bonded to the surface's Si at 1.75 Å; counted from a metastable form of the clean slab; its class is unchecked against measurements; its own record has a doubt", "r²SCAN+rVV10": -6.68, "rev-vdW-DF2": -6.87, "optB88-vdW": -6.85, "RPBE": -6.35}, {"member": "NH", "note": "0.6 per nm²; N bonded to the surface's Si at 1.83 Å; counted from a metastable form of the clean slab; its class is unchecked against measurements; its own record has a doubt", "r²SCAN+rVV10": -5.59, "rev-vdW-DF2": -5.66, "optB88-vdW": -5.61, "RPBE": -4.98}, {"member": "NH2", "note": "0.6 per nm²; N bonded to the surface's Ti at 2.25 Å; counted from a metastable form of the clean slab; its class is unchecked against measurements", "r²SCAN+rVV10": -3.66, "rev-vdW-DF2": -3.73, "optB88-vdW": -3.7, "RPBE": -3.16}, {"member": "NH3", "note": "0.6 per nm²; N bonded to the surface's Ti at 2.24 Å; counted from a metastable form of the clean slab; its class is unchecked against measurements", "r²SCAN+rVV10": -1.36, "rev-vdW-DF2": -1.28, "RPBE": -0.85}], "agreement": {"margin": 0.05, "all methods": {"on_each_member's_sign": {"agree": 4, "disagree": 0}, "on_each_pair's_order": {"agree": 6, "disagree": 0}}, "rev-vdW-DF2 against r²SCAN+rVV10": {"on_each_member's_sign": {"agree": 4, "disagree": 0}, "on_each_pair's_order": {"agree": 6, "disagree": 0}, "mean_difference": -0.0625, "mean_absolute_difference_as_percent_of_the_mean_size": 2.4, "mean_absolute_difference_in_changes_between_members_as_percent_of_their_mean_size": 4.5}, "RPBE against r²SCAN+rVV10": {"on_each_member's_sign": {"agree": 4, "disagree": 0}, "on_each_pair's_order": {"agree": 6, "disagree": 0}, "mean_difference": 0.487, "mean_absolute_difference_as_percent_of_the_mean_size": 11.3, "mean_absolute_difference_in_changes_between_members_as_percent_of_their_mean_size": 4.8}, "optB88-vdW against r²SCAN+rVV10": {"on_each_member's_sign": {"agree": 3, "disagree": 0}, "on_each_pair's_order": {"agree": 3, "disagree": 0}, "mean_difference": -0.0767, "mean_absolute_difference_as_percent_of_the_mean_size": 1.4, "mean_absolute_difference_in_changes_between_members_as_percent_of_their_mean_size": 5.0}}}]}